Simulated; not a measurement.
{"material": "R-3m Ca₂PI(0001) on P6₃/mmc WS₂(0001)", "family": "junctions of semiconductors and insulators", "design": {"substrate": "WS2", "film": "Ca2PI", "fit": 1}, "method": "One abrupt interface between two stoichiometric slabs in vacuum, at 0 K, with the film strained to the substrate. Indices are on the axes of each space group's standard setting. Each crystal was relaxed beforehand in r²SCAN+rVV10 in VASP. The learned potential PET-MAD ranked its faces and endings, and with D3 chose the arrangement, and but for magnetic metals and some other magnets set the film's thinning and inner displacements and each slab's far face, which DFT holds as they are. r²SCAN+rVV10 in our DFT code (PAW, 480 eV, dipole correction) relaxed up to 6 Å on each side of the interface, and the same atoms of each slab alone, for up to three pairs of endings. The values are those of the pair with the highest work of separation less the cost of its two cuts, which is the potential's less what the bare slabs gain in DFT. Band edges are those of the unstrained bulk crystals in HSE06, plus any spin–orbit shift from r²SCAN in VASP, lined up by the atoms' potentials in each slab's middle, and followed to the interface along any field there.", "check_against_measurements": {"summary": "The valence offsets were compared with published measurements on 103 pairs, whatever face was measured, and the conduction offsets on 40, many of them derived from measured gaps. They were 0.91 and 0.93 eV off (root mean square). Half of the valence offsets were within 0.38 eV, but 19 missed by over 1 eV, and the worst by 3.9 eV. Sorted afterwards, those with a face that is said to be made neutral by a partly filled plane, or with a warning of a field, did no better than predicting no change, and those with a gap of over 6 eV were about 1.2 eV off. The work and the dipole are unchecked. About a fifth of the library was added after this comparison: most of its magnets, ordered alloys and semimetals, every crystal of over 24 atoms, and those with Pr, Nd or a noble gas.", "properties": {"valence offset": {"bar": "missed, with a mean error in a change of 0.92 eV, against a bar of 0.35 and 1.76 for predicting no change", "least_change_taken_as_resolved": "0.95 eV"}, "conduction offset": {"bar": "missed, with a mean error in a change of 0.70 eV, against a bar of 0.35 and 1.42 for predicting no change", "least_change_taken_as_resolved": "0.95 eV"}}}, "known_limit": "Our DFT code often warns that a k-mesh, which is shifted off Γ, lacks the crystal's symmetry. For 107 bulk crystals with that warning, the HSE06 gaps were within 0.1 eV of VASP's. Its effect on the slabs is untested.", "warnings": ["Nothing tests how far the two crystals would react in time, or whether this interface could be grown. Other faces, endings or oxygen contents can give very different values."], "caution": "Some of these results are doubtful; see the notes after them.", "substrate": {"formula": "WS2", "space_group": "P6_3/mmc", "lattice_lengths_A": [3.167, 3.167, 12.419], "face": "(0001)", "cells_in_the_ending": 1, "outer_planes_before_relaxing": "S, W at 1.6 Å", "on_the_relaxed_bare_face": "each element's outermost atom lies at a depth of 0.0 Å for S and 1.6 Å for W", "hse06_gap_eV": 1.5, "r2scan_rvv10_gap_without_spin_orbit_coupling_eV": 1.11, "spin_orbit_coupling_included": true, "bare_ionisation_energy_eV": 5.46, "bare_electron_affinity_eV": 3.95}, "film": {"formula": "Ca2PI", "space_group": "R-3m", "lattice_lengths_A": [4.289, 4.289, 22.14], "face": "(0001)", "cells_in_the_ending": 2, "outer_planes_before_relaxing": "I, Ca₂ at 2.3 Å", "on_the_relaxed_bare_face": "each element's outermost atom lies at a depth of 0.0 Å for I, 2.1 Å for Ca and 3.5 Å for P", "note": "The lattice lengths are the unstrained crystal's, and the bare levels the strained film's.", "hse06_gap_eV": 2.32, "r2scan_rvv10_gap_without_spin_orbit_coupling_eV": 1.91, "spin_orbit_coupling_included": true, "bare_ionisation_energy_eV": 5.29, "bare_electron_affinity_eV": 2.96}, "fit": "4 cells of Ca₂PI(0001) on 7 of WS₂(0001), with [2-1-10] along [5-4-10], in 60.8 Å² and 132 atoms; the film is strained by −2.3% and −2.3% in the plane and +1.5% along its normal", "values": {"valence_offset_eV": 0.05, "conduction_offset_eV": 0.87, "work_of_separation_J_per_m2": 0.16, "shortest_distance_across_A": 3.7, "interface_dipole_eV": -0.12, "alignment": "between types I and II, as the two valence edges are nearly level"}, "standard_errors": {}, "definitions": {"valence_offset_eV": "The film's valence edge less the substrate's.", "conduction_offset_eV": "The film's conduction edge less the substrate's.", "work_of_separation_J_per_m2": "The energy to part the interface into two relaxed slabs, with the film still strained.", "shortest_distance_across_A": "The shortest distance between an atom of the substrate and one of the film.", "interface_dipole_eV": "How far joining raises the film's levels against the substrate's, from where a common vacuum level puts them."}, "search": ["the learned potential PET-MAD, with D3's dispersion, relaxed 32 placings, and has a work of separation of 0.16 J/m² for this one", "WS₂ ends, before relaxing and in one cell of its face, in S, W at 1.6 Å", "Ca₂PI(0001) is made neutral by a partly filled outer plane, and ends, before relaxing and in 2 cells of its face, in I, Ca₂ at 2.3 Å"], "other_endings": [], "bonding": "shortest distance across 3.70 Å (I–S, the film's atom first); contacts within 1.17 times their covalent radii and 0.7 Å of both atoms' shortest: none", "structure": {"cell_A": [[-1.584, 8.229, 0.0], [-6.335, -5.486, 0.0], [0.0, 0.0, 60.48]], "symbols": "S W S S W S S W S S W S S W S S W S S W S S W S S W S S W S S W S S W S S W S S W S S W S S W S S W S S W S S W S S W S S W S S W S S W S S W S S W S S W S S W S S W S I Ca Ca P P Ca Ca I I Ca Ca P P Ca Ca I I Ca Ca P P Ca Ca I I Ca Ca P P Ca Ca I I Ca Ca P P Ca Ca I I Ca Ca P P Ca Ca I", "substrate_atoms": 84, "positions_from_the_learned_potential_A": [[-3.17, -1.83, 6.61], [-4.75, -0.92, 8.17], [-3.17, -1.83, 9.73], [-4.75, -0.91, 12.79], [-3.17, -1.83, 14.35], [-4.75, -0.91, 15.91], [-3.17, -1.83, 19.0], [-4.75, -0.91, 20.56], [-3.17, -1.83, 22.12], [-4.75, -0.92, 25.17], [-3.17, -1.83, 26.73], [-4.75, -0.92, 28.3], [-4.75, 0.91, 6.61], [-6.34, 1.83, 8.17], [-4.75, 0.91, 9.73], [-6.33, 1.83, 12.79], [-4.75, 0.91, 14.35], [-6.33, 1.83, 15.91], [-4.75, 0.91, 19.0], [-6.33, 1.83, 20.56], [-4.75, 0.91, 22.12], [-6.34, 1.82, 25.17], [-4.76, 0.91, 26.74], [-6.35, 1.83, 28.29], [-1.58, 0.91, 6.61], [-3.17, 1.83, 8.17], [-1.58, 0.91, 9.73], [-3.17, 1.83, 12.79], [-1.58, 0.91, 14.35], [-3.17, 1.83, 15.91], [-1.58, 0.91, 19.0], [-3.17, 1.83, 20.56], [-1.58, 0.91, 22.12], [-3.17, 1.82, 25.17], [-1.59, 0.91, 26.73], [-3.16, 1.82, 28.3], [-3.17, 3.66, 6.61], [-4.75, 4.57, 8.17], [-3.17, 3.66, 9.73], [-4.75, 4.57, 12.79], [-3.17, 3.66, 14.35], [-4.75, 4.57, 15.91], [-3.17, 3.66, 19.0], [-4.75, 4.57, 20.56], [-3.17, 3.66, 22.12], [-4.76, 4.57, 25.17], [-3.17, 3.65, 26.73], [-4.75, 4.57, 28.3], [-6.33, 3.66, 6.61], [-6.34, -3.66, 8.17], [-6.33, 3.66, 9.73], [-6.33, -3.66, 12.79], [-6.33, 3.66, 14.35], [-6.33, -3.66, 15.91], [-6.33, 3.66, 19.0], [-6.33, -3.66, 20.56], [-6.33, 3.66, 22.12], [-6.34, -3.66, 25.17], [-6.34, 3.65, 26.73], [-6.34, -3.66, 28.29], [-6.33, -1.83, 6.61], [-1.58, 4.57, 8.17], [-6.33, -1.83, 9.73], [-1.58, 4.57, 12.79], [-6.33, -1.83, 14.35], [-1.58, 4.57, 15.91], [-6.33, -1.83, 19.0], [-1.58, 4.57, 20.56], [-6.33, -1.83, 22.12], [-1.59, 4.57, 25.17], [-6.34, -1.83, 26.73], [-1.59, 4.57, 28.3], [-1.58, 6.4, 6.61], [-1.58, -0.92, 8.17], [-1.58, 6.4, 9.73], [-1.58, -0.91, 12.79], [-1.58, 6.4, 14.35], [-1.58, -0.91, 15.91], [-1.58, 6.4, 19.0], [-1.58, -0.91, 20.56], [-1.58, 6.4, 22.12], [-1.59, -0.92, 25.17], [-1.59, 6.39, 26.73], [-1.59, -0.92, 28.3], [-4.74, 2.34, 53.87], [-4.02, 4.4, 51.62], [-3.15, 0.52, 51.79], [-6.36, 4.04, 50.15], [-3.2, 6.79, 50.37], [-3.97, -1.84, 48.86], [-4.8, 2.17, 48.79], [-7.16, 1.76, 46.53], [-3.99, 4.5, 46.53], [-6.37, 4.05, 44.23], [-3.2, 6.79, 44.23], [-4.78, 2.22, 42.79], [-3.99, -1.9, 42.79], [-3.99, 4.5, 41.35], [-7.16, 1.76, 41.35], [-3.2, 6.79, 39.04], [-6.36, 4.05, 39.04], [-4.76, 2.27, 36.78], [-4.01, -1.96, 36.7], [-7.15, 1.76, 35.43], [-3.99, 4.5, 35.19], [-2.45, 2.53, 33.77], [-1.57, -1.33, 33.96], [-4.82, 2.09, 31.71], [-0.78, 0.97, 53.87], [-6.4, -2.46, 51.62], [-7.11, 1.89, 51.79], [-2.4, 2.67, 50.15], [-5.57, -0.07, 50.37], [-1.6, 5.01, 48.86], [-0.84, 0.79, 48.79], [-3.2, 0.39, 46.53], [-6.36, -2.36, 46.53], [-2.41, 2.68, 44.23], [-5.57, -0.07, 44.23], [-0.82, 0.85, 42.79], [-1.61, 4.96, 42.79], [-6.37, -2.35, 41.35], [-3.2, 0.39, 41.35], [-5.57, -0.07, 39.04], [-2.41, 2.67, 39.04], [-0.8, 0.9, 36.78], [-1.63, 4.9, 36.7], [-3.19, 0.39, 35.43], [-6.36, -2.35, 35.19], [-6.41, 3.9, 33.77], [-5.53, 0.05, 33.95], [-0.88, 0.69, 31.71]], "relaxed_positions_A": [[-3.17, -1.83, 6.61], [-4.75, -0.92, 8.17], [-3.17, -1.83, 9.73], [-4.75, -0.91, 12.79], [-3.17, -1.83, 14.35], [-4.75, -0.91, 15.91], [-3.17, -1.83, 19.0], [-4.75, -0.91, 20.56], [-3.17, -1.83, 22.12], [-4.75, -0.92, 25.19], [-3.17, -1.83, 26.75], [-4.75, -0.92, 28.32], [-4.75, 0.91, 6.61], [-6.34, 1.83, 8.17], [-4.75, 0.91, 9.73], [-6.33, 1.83, 12.79], [-4.75, 0.91, 14.35], [-6.33, 1.83, 15.91], [-4.75, 0.91, 19.0], [-6.33, 1.83, 20.56], [-4.75, 0.91, 22.12], [-6.33, 1.82, 25.19], [-4.75, 0.91, 26.76], [-6.34, 1.82, 28.31], [-1.58, 0.91, 6.61], [-3.17, 1.83, 8.17], [-1.58, 0.91, 9.73], [-3.17, 1.83, 12.79], [-1.58, 0.91, 14.35], [-3.17, 1.83, 15.91], [-1.58, 0.91, 19.0], [-3.17, 1.83, 20.56], [-1.58, 0.91, 22.12], [-3.17, 1.82, 25.19], [-1.58, 0.91, 26.75], [-3.16, 1.82, 28.32], [-3.17, 3.66, 6.61], [-4.75, 4.57, 8.17], [-3.17, 3.66, 9.73], [-4.75, 4.57, 12.79], [-3.17, 3.66, 14.35], [-4.75, 4.57, 15.91], [-3.17, 3.66, 19.0], [-4.75, 4.57, 20.56], [-3.17, 3.66, 22.12], [-4.75, 4.57, 25.19], [-3.17, 3.65, 26.76], [-4.75, 4.57, 28.32], [-6.33, 3.66, 6.61], [-6.34, -3.66, 8.17], [-6.33, 3.66, 9.73], [-6.33, -3.66, 12.79], [-6.33, 3.66, 14.35], [-6.33, -3.66, 15.91], [-6.33, 3.66, 19.0], [-6.33, -3.66, 20.56], [-6.33, 3.66, 22.12], [-6.33, -3.66, 25.19], [-6.34, 3.65, 26.75], [-6.33, -3.66, 28.31], [-6.33, -1.83, 6.61], [-1.58, 4.57, 8.17], [-6.33, -1.83, 9.73], [-1.58, 4.57, 12.79], [-6.33, -1.83, 14.35], [-1.58, 4.57, 15.91], [-6.33, -1.83, 19.0], [-1.58, 4.57, 20.56], [-6.33, -1.83, 22.12], [-1.59, 4.57, 25.19], [-6.33, -1.83, 26.75], [-1.58, 4.57, 28.32], [-1.58, 6.4, 6.61], [-1.58, -0.92, 8.17], [-1.58, 6.4, 9.73], [-1.58, -0.91, 12.79], [-1.58, 6.4, 14.35], [-1.58, -0.91, 15.91], [-1.58, 6.4, 19.0], [-1.58, -0.91, 20.56], [-1.58, 6.4, 22.12], [-1.59, -0.92, 25.19], [-1.59, 6.39, 26.75], [-1.58, -0.92, 28.31], [-4.74, 2.34, 53.88], [-4.03, 4.39, 51.63], [-3.16, 0.52, 51.79], [-6.37, 4.04, 50.16], [-3.2, 6.78, 50.38], [-3.97, -1.85, 48.87], [-4.8, 2.16, 48.8], [-7.16, 1.76, 46.54], [-3.99, 4.5, 46.54], [-6.37, 4.04, 44.24], [-3.2, 6.79, 44.24], [-4.78, 2.21, 42.8], [-3.99, -1.9, 42.8], [-3.99, 4.5, 41.36], [-7.16, 1.76, 41.36], [-3.2, 6.78, 39.05], [-6.37, 4.04, 39.05], [-4.77, 2.25, 36.78], [-4.01, -1.95, 36.71], [-7.16, 1.75, 35.42], [-4.0, 4.49, 35.22], [-2.45, 2.54, 33.81], [-1.59, -1.36, 33.97], [-4.82, 2.11, 31.72], [-0.78, 0.97, 53.88], [-6.4, -2.46, 51.63], [-7.12, 1.89, 51.79], [-2.41, 2.67, 50.16], [-5.58, -0.07, 50.38], [-1.6, 5.01, 48.87], [-0.84, 0.79, 48.8], [-3.2, 0.38, 46.54], [-6.37, -2.36, 46.54], [-2.41, 2.67, 44.24], [-5.58, -0.07, 44.24], [-0.82, 0.84, 42.8], [-1.62, 4.96, 42.8], [-6.37, -2.36, 41.36], [-3.2, 0.39, 41.36], [-5.58, -0.07, 39.05], [-2.41, 2.67, 39.05], [-0.81, 0.88, 36.78], [-1.63, 4.91, 36.71], [-3.2, 0.38, 35.42], [-6.37, -2.35, 35.21], [-6.42, 3.92, 33.8], [-5.54, 0.04, 33.96], [-0.89, 0.69, 31.72]], "largest_force_eV_per_A": 0.03}, "notes_on_the_results": {"warnings": ["Ca₂PI's bare levels, and so the dipole, are those of its partly filled plane, and may be far from a real surface's. So may the line-up, where the crystals hardly bond."]}, "run_times": ["structure search with the learned potential PET-MAD and D3 (132 atoms): 93 s on 16 vCPUs (Intel Xeon).", "r²SCAN+rVV10 potentials and edges of a bulk crystal in our DFT code, 2 runs (4 to 6 atoms): 6 to 7 s each on 16 vCPUs (AMD EPYC).", "HSE06 band edges of a bulk crystal in our DFT code, 2 runs (4 to 6 atoms): 7 to 10 s each on 16 vCPUs (AMD EPYC).", "r²SCAN+rVV10 relaxation of a slab in our DFT code, 3 runs (48 to 132 atoms): 42 to 202 s each on 16 vCPUs (Intel Xeon).", "r²SCAN+rVV10 single point of a slab in our DFT code, 3 runs (48 to 132 atoms): 60 to 294 s each on 16 vCPUs (Intel Xeon)."]}